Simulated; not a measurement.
{"property": "nucleation of a metal on a surface: a small cluster, flat against heaped", "metal": "Ag", "atoms": 6, "substrate": "Cu(111)", "series": ["Ag clusters on Cu(111), by the number of atoms", "Clusters of 6 atoms on Cu(111), by the metal", "Clusters of 6 Ag atoms, by the substrate"], "slab": "The slab was cut from the bulk crystal, and its lowest 32 atoms are held. Its cell has 64 atoms.", "method": "Plane-wave PAW DFT, with a dipole correction, a 3×3 k-mesh and 0.15 eV of Gaussian smearing, from which the energies are extrapolated to none. r²SCAN+rVV10 (cutoff 450 eV) chose the structures. RPBE (420 eV) and PBEsol (420 eV) relaxed those again wherever they give a value, with no wider search. Each of these has its own lattice constant. In the DFT code each final energy had a search for lower electronic states with collinear spins, which doesn't try every magnetic order. There is no spin–orbit, zero-point or thermal term, and no vibrations were calculated. The free atom is in each method's lowest state, which needn't be the real atom's.", "search": "The learned potentials PET-MAD-S v1.6.0 and PET-OMat-S v1.0.0 (with D3) relaxed 220 random, grown and altered starts, and any that split or came within 4.3 Å of its periodic image was dropped. r²SCAN+rVV10 at 450 eV on a 2×2 k-mesh shifted off Γ began to relax 20 of their low structures, and went on with 7, of which 4 had the full settings. A potential also chose some of the relaxations' steps, but every structure here ends on DFT's own forces (at most 0.06 eV/Å, or 0.08 in the other relaxed methods).", "definitions": "A cluster is heaped if an atom sits on top of others, or stands over 1.2 Å above one and clearly further from the slab, so an upright one counts. Any other is called flat, and can be tilted, puckered or even three-dimensional. Either may be a saddle. One under which a bond of the slab has parted counts apart, as reacted. Reactions, alloying and defects weren't searched for. But for their difference, the energies are of the lower of flat and heaped, and a positive binding is a gain.", "known_errors": "This method missed our own marks against measurements. In r²SCAN+rVV10, dimers' binding on metals had a median error of 47% (0.09 eV; always guessing the measured median gives 34%), too strong in 6 of 14, with the right sign in 10 of 11 changes over 0.1 eV. Lone atoms' binding, nearly all on metals, had a median error of 26% (0.53 eV; always guessing the measured median gives 15%), too strong in 21 of 26, with the right sign in 48 of 62 changes over 0.1 eV. Whether the flat cluster of six is the lower gave the observed wetting in 50 of 59 pairs, and wrongly said 'wets' in 9 and 'does not wet' in 0, while guessing that metals alone are wetted gets 50. No nitride, silica or passivated face was among these. A search of twice the effort from another seed, on 25 random pairs of this sort, ended over 0.1 eV lower for 8 of 129 structures and as much higher for 1 (by at most 1.2 eV, or 11% of that one's binding against free atoms). It found 6 forms that the first hadn't, and missed 3. With a denser mesh (and a metal one layer thicker) or a wider sheet, the binding per atom of 12 clusters of four against free atoms moved by at most 0.09 eV (2%). Heaped less flat moved by at most 0.11 eV (10% of its mean size), but for one case whose new search missed the lowest heap, by 2.0 eV.", "doubts": ["Some of these results are doubtful; see the notes after them."], "energies_eV": {"heaped less flat, for the whole cluster (positive if flat is lower)": {"r²SCAN+rVV10": 0.39, "RPBE": 0.22, "PBEsol": 0.37}, "binding per atom, against lone adatoms": {"r²SCAN+rVV10": 0.22, "RPBE": 0.07, "PBEsol": 0.24}, "binding of the last atom, against a lone adatom": {"r²SCAN+rVV10": 0.4, "RPBE": 0.16, "PBEsol": 0.4}, "energy per atom over the bulk metal": {"r²SCAN+rVV10": 0.23, "RPBE": 0.1, "PBEsol": 0.23}, "binding per atom, against free atoms": {"r²SCAN+rVV10": 2.95, "RPBE": 1.92, "PBEsol": 2.86}, "binding against two clusters, of 4 and 2 atoms": {"r²SCAN+rVV10": 0.64, "RPBE": 0.29, "PBEsol": 0.65}, "binding against two clusters, of 3 and 3 atoms": {"r²SCAN+rVV10": 0.74, "RPBE": 0.42, "PBEsol": 0.75}}, "agreement_on_the_sign": {"heaped less flat, for the whole cluster (positive if flat is lower)": "all 3 methods agree", "binding per atom, against lone adatoms": "all 3 methods agree"}, "structures_in_r²SCAN+rVV10": {"surface_cell_ang": [[10.07, 0.0], [5.04, 8.72]], "flat": {"shape": "planar", "raised_atoms": 0, "distances_between_neighbours_ang": [2.79, 2.79, 2.79, 2.79, 2.79, 2.79, 2.84, 2.84, 2.84], "each_atom's_nearest_in_the_slab_ang": ["Cu 2.62, Cu 2.62, Cu 2.73", "Cu 2.61, Cu 2.62, Cu 2.74", "Cu 2.61, Cu 2.62, Cu 2.73", "Cu 2.51, Cu 2.66, Cu 2.67", "Cu 2.50, Cu 2.67, Cu 2.67", "Cu 2.50, Cu 2.67, Cu 2.67"], "heights_over_the_clean_slab's_highest_atom_but_H_ang": [2.21, 2.21, 2.21, 2.12, 2.12, 2.12], "largest_move_of_a_slab_atom_but_H_ang": 0.1, "bader_charge_e": -0.15, "atoms'_Hirshfeld_moments_muB": [0.0, 0.0, 0.0, 0.0, 0.0, 0.0], "moment_of_the_cell_muB": 0.0, "work_function_eV": 4.01, "binding_within_the_cluster_lifted_off_and_frozen_eV": 9.18, "binding_of_that_frozen_cluster_to_the_slab_eV": 8.5, "distance_to_its_periodic_image_ang": 4.5, "atoms_from_its_middle_ang": ["Ag -1.42 0.82 0.04", "Ag 1.42 0.82 0.04", "Ag 0.00 -1.64 0.04", "Ag -2.78 -1.61 -0.04", "Ag -0.01 3.22 -0.04", "Ag 2.79 -1.60 -0.04"], "nearest_slab_atoms_ang": ["Cu 3.81 -2.20 -2.25", "Cu 0.00 4.40 -2.25", "Cu -3.82 -2.20 -2.25", "Cu 1.28 -2.22 -2.16", "Cu 1.27 2.22 -2.16", "Cu -2.56 0.00 -2.16", "Cu 2.56 0.00 -2.16", "Cu -1.28 2.22 -2.16", "Cu -1.28 -2.22 -2.16", "Cu 0.00 0.00 -2.15"]}, "heaped": {"shape": "three-dimensional", "raised_atoms": 1, "distances_between_neighbours_ang": [2.71, 2.74, 2.75, 2.8, 2.8, 2.83, 2.83, 2.85, 2.85, 2.86], "each_atom's_nearest_in_the_slab_ang": ["Cu 3.60", "Cu 2.55, Cu 2.63, Cu 2.68", "Cu 2.55, Cu 2.63, Cu 2.68", "Cu 2.51, Cu 2.67, Cu 2.67", "Cu 2.52, Cu 2.62, Cu 2.74", "Cu 2.52, Cu 2.62, Cu 2.73"], "heights_over_the_clean_slab's_highest_atom_but_H_ang": [3.52, 2.16, 2.16, 2.11, 2.16, 2.16], "largest_move_of_a_slab_atom_but_H_ang": 0.12, "bader_charge_e": -0.12, "atoms'_Hirshfeld_moments_muB": [0.0, 0.0, 0.0, 0.0, 0.0, 0.0], "moment_of_the_cell_muB": 0.0, "work_function_eV": 4.19, "binding_within_the_cluster_lifted_off_and_frozen_eV": 9.12, "binding_of_that_frozen_cluster_to_the_slab_eV": 8.17, "distance_to_its_periodic_image_ang": 5.3, "atoms_from_its_middle_ang": ["Ag 0.00 0.00 1.14", "Ag 1.82 -1.69 -0.22", "Ag -0.54 2.42 -0.22", "Ag 2.01 1.15 -0.27", "Ag -2.36 0.29 -0.22", "Ag -0.93 -2.18 -0.22"], "nearest_slab_atoms_ang": ["Cu 3.10 1.78 -2.44", "Cu -2.07 -2.65 -2.42", "Cu -3.32 -0.48 -2.42", "Cu 0.55 1.75 -2.43", "Cu 1.79 -0.41 -2.42", "Cu -2.02 1.76 -2.36", "Cu 0.52 -2.64 -2.36", "Cu -0.75 3.93 -2.36", "Cu 3.03 -2.62 -2.36", "Cu -0.79 -0.46 -2.33", "Cu -4.50 1.73 -2.32", "Cu -0.74 -4.77 -2.33"]}}, "lone_adatom": {"binding_against_the_free_atom_eV": {"r²SCAN+rVV10": 2.73, "RPBE": 1.85, "PBEsol": 2.62}, "in_r²SCAN+rVV10": {"each_atom's_nearest_in_the_slab_ang": ["Cu 2.54, Cu 2.54, Cu 2.54"], "heights_over_the_clean_slab's_highest_atom_but_H_ang": [2.05], "largest_move_of_a_slab_atom_but_H_ang": 0.03, "bader_charge_e": 0.02, "atoms'_Hirshfeld_moments_muB": [0.0], "moment_of_the_cell_muB": 0.0, "work_function_eV": 4.4}}, "free_atom's_unpaired_electrons": {"r²SCAN+rVV10": 1.0, "RPBE": 1.0, "PBEsol": 1.0}, "bulk_metal_cohesive_energy_eV": {"r²SCAN+rVV10": 3.17, "RPBE": 2.02, "PBEsol": 3.09}, "clean_slab_in_r²SCAN+rVV10": {"work_function_eV": 4.93}, "other_runs": "Those of the lone adatom, the clean slab and the other references are in this pair's record of two atoms, and each smaller cluster's in its own.", "notes_on_the_results": {"doubts": ["With 6 Ag a learned potential gave a lower structure that came too near its periodic image, such as an endless chain, so a larger cell may hold a lower and longer shape."]}, "run_times": ["search for a cluster's structures on the learned potential PET-MAD-S v1.6.0 (70 atoms): 416 s on 8 vCPUs (Intel Xeon).", "search for a cluster's structures on the learned potential PET-OMat-S v1.0.0 (70 atoms): 137 s on 8 vCPUs (Intel Xeon).", "r²SCAN+rVV10 points of a first look at a cluster (first steps chosen on PET-MAD-S v1.6.0, corrected to them), in the DFT code, 10 runs (70 atoms): 59 to 80 s each on 8 vCPUs (AMD EPYC).", "r²SCAN+rVV10 points of a first look at a cluster (first steps chosen on PET-OMat-S v1.0.0, corrected to them), in the DFT code, 10 runs (70 atoms): 55 to 76 s each on 8 vCPUs (AMD EPYC).", "r²SCAN+rVV10 points that relax a cluster, with the search for lower states (first steps chosen on PET-OMat-S v1.0.0, corrected to them), in the DFT code, 2 runs (70 atoms): 344 to 361 s each on 16 vCPUs (AMD EPYC).", "r²SCAN+rVV10 points that relax a cluster, with the search for lower states (first steps chosen on PET-MAD-S v1.6.0, corrected to them), in the DFT code, 2 runs (70 atoms): 331 to 403 s each on 16 vCPUs (AMD EPYC).", "RPBE points that relax a cluster, with the search for lower states (first steps chosen on PET-OMat-S v1.0.0, corrected to them), in the DFT code, 2 runs (70 atoms): 192 to 252 s each on 16 vCPUs (AMD EPYC).", "PBEsol points that relax a cluster, with the search for lower states (first steps chosen on PET-OMat-S v1.0.0, corrected to them), in the DFT code, 2 runs (70 atoms): 164 to 181 s each on 16 vCPUs (AMD EPYC).", "r²SCAN+rVV10 single points of a cluster lifted off its slab, with the search for lower states, in the DFT code, 2 runs (6 atoms): 27 s each on 8 vCPUs (AMD EPYC)."]}